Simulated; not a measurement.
{"series": "Interstitials diffusing along the coincidence interface of C54 TiSi2(001) with two sheets of graphene", "what_changes": "the moving element", "about": "These values are gathered from the members' own records, and the series may have further members that aren't given here. A pair of members is compared in the methods that have both. The methods disagree on it if two put it in opposite orders, each by more than any stated margin, and it's otherwise too close to tell if one is within that margin. Signs are counted likewise. A percentage is null where the mean size is within the margin. Agreement between methods doesn't show that they're right.", "quantities": [{"quantity": "migration barrier in the easiest direction, in eV", "methods_and_checks": ["r²SCAN+rVV10 forms and saddles in the DFT code, from a learned potential's search, with the other methods as single points on those structures, scaled to their own lattices. They're at 0 K, with one defect in a small periodic cell. Each migration barrier counts from the lowest state in its own cell, so an interface that binds the mover can have a higher one than the crystal and still carry more. A migration barrier leaves out the cost of forming the defect. Antisites weren't sought beside a guest, while one of the host's own defects stands for any small group that was found with that atom less or more. Guests weren't tried inside the liner or cap. This sort missed its lab check, of activation energies along wires' interfaces. Differences between liners or caps were off by 0.39 eV, or 128% of their measured size. Real liners and caps are often amorphous, and ours are crystals. The clean interface already has Si on a site of the crystal's Ti (2.0 Å from the plane). Sites here are named by their atoms in the clean cell. So a guest or vacancy in such an atom's place is really on the other sublattice, and its binding includes that antisite's removal, while the other element in its place restores the crystal's order."], "members": [{"member": "H as an interstitial", "r²SCAN+rVV10": 0.82, "rev-vdW-DF2": 0.76, "RPBE+D4": 0.83}, {"member": "C as an interstitial", "note": "For C as an interstitial, at the interface: its route along [110] passes a form with an atom on another element's site, and such routes weren't sought systematically. For C as an interstitial, at the interface: its lowest form also has Si of the clean cell over 0.7 Å from any site, as when the guest pushes an atom aside or takes its place, or the other material flexes. For C as an interstitial, at the interface: in RPBE+D4, the point that the search took for its top along [110] lies under its lowest form or another point of that route, so no barrier is given, nor any value that this route might decide. For C as an interstitial, at the interface: in RPBE+D4, the program warns that its dispersion energy at its highest point along [110] may not compare with other structures'.", "r²SCAN+rVV10": 1.77, "rev-vdW-DF2": 1.55}, {"member": "N as an interstitial", "r²SCAN+rVV10": 1.76, "rev-vdW-DF2": 1.68, "RPBE+D4": 1.61}, {"member": "O as an interstitial", "note": "For O as an interstitial, at the interface: in RPBE+D4, the program warns that its dispersion energy at its highest point along the normal to [110] may not compare with other structures'.", "r²SCAN+rVV10": 1.52, "rev-vdW-DF2": 1.36, "RPBE+D4": 1.35}, {"member": "the Si interstitial", "note": "For the Si interstitial, at the interface: in RPBE+D4, the program warns that its dispersion energy at its lowest form may not compare with other structures'. For the Si interstitial, at the interface: in RPBE+D4, the program warns that its dispersion energy at its highest point along the normal to [110] may not compare with other structures'.", "r²SCAN+rVV10": 1.29, "rev-vdW-DF2": 1.2, "RPBE+D4": 1.41}, {"member": "the Ti interstitial", "note": "At the interface its lowest form is Si on Ti, Ti on Si and what that has displaced, which in r²SCAN+rVV10 is 0.00 eV under the lowest listed one with no antisite. For the Ti interstitial, at the interface: its lowest form has an atom on another element's site, and might come apart. For the Ti interstitial, at the interface: in RPBE+D4, the program warns that its dispersion energy at its highest point along the normal to [110] may not compare with other structures'.", "r²SCAN+rVV10": 2.49, "rev-vdW-DF2": 2.37, "RPBE+D4": 2.55}], "agreement": {"margin": 0.05, "all methods": {"on_each_member's_sign": {"agree": 6, "disagree": 0}, "on_each_pair's_order": {"agree": 13, "disagree": 1, "too_close_to_tell": 1}}, "rev-vdW-DF2 against r²SCAN+rVV10": {"on_each_member's_sign": {"agree": 6, "disagree": 0}, "on_each_pair's_order": {"agree": 14, "disagree": 0, "too_close_to_tell": 1}, "mean_difference": -0.122, "mean_absolute_difference_as_percent_of_the_mean_size": 7.6, "mean_absolute_difference_in_changes_between_members_as_percent_of_their_mean_size": 10.7}, "RPBE+D4 against r²SCAN+rVV10": {"on_each_member's_sign": {"agree": 5, "disagree": 0}, "on_each_pair's_order": {"agree": 9, "disagree": 1}, "mean_difference": -0.026, "mean_absolute_difference_as_percent_of_the_mean_size": 6.5, "mean_absolute_difference_in_changes_between_members_as_percent_of_their_mean_size": 20.7}}}, {"quantity": "segregation energy of the lowest state, in eV (negative where it's bound)", "methods_and_checks": [{"for": ["H as an interstitial", "C as an interstitial", "N as an interstitial", "O as an interstitial", "the Si interstitial"], "about": "r²SCAN+rVV10 forms and saddles in the DFT code, from a learned potential's search, with the other methods as single points on those structures, scaled to their own lattices. They're at 0 K, with one defect in a small periodic cell. Each migration barrier counts from the lowest state in its own cell, so an interface that binds the mover can have a higher one than the crystal and still carry more. A migration barrier leaves out the cost of forming the defect. Antisites weren't sought beside a guest, while one of the host's own defects stands for any small group that was found with that atom less or more. Guests weren't tried inside the liner or cap. This sort missed its lab check, of activation energies along wires' interfaces. Differences between liners or caps were off by 0.39 eV, or 128% of their measured size. Real liners and caps are often amorphous, and ours are crystals. The clean interface already has Si on a site of the crystal's Ti (2.0 Å from the plane). Sites here are named by their atoms in the clean cell. So a guest or vacancy in such an atom's place is really on the other sublattice, and its binding includes that antisite's removal, while the other element in its place restores the crystal's order."}, {"for": ["the Ti interstitial"], "about": "r²SCAN+rVV10 forms and saddles in the DFT code, from a learned potential's search, with the other methods as single points on those structures, scaled to their own lattices. They're at 0 K, with one defect in a small periodic cell. Each migration barrier counts from the lowest state in its own cell, so an interface that binds the mover can have a higher one than the crystal and still carry more. A migration barrier leaves out the cost of forming the defect. Antisites weren't sought beside a guest, while one of the host's own defects stands for any small group that was found with that atom less or more. Guests weren't tried inside the liner or cap. This sort missed its lab check, of activation energies along wires' interfaces. Differences between liners or caps were off by 0.39 eV, or 128% of their measured size. Real liners and caps are often amorphous, and ours are crystals. The perfect crystal's energy, from which a segregation energy counts, is corrected to a cell of 384 sites, by r²SCAN's change there, in every method. The clean interface already has Si on a site of the crystal's Ti (2.0 Å from the plane). Sites here are named by their atoms in the clean cell. So a guest or vacancy in such an atom's place is really on the other sublattice, and its binding includes that antisite's removal, while the other element in its place restores the crystal's order."}], "members": [{"member": "H as an interstitial", "r²SCAN+rVV10": -0.75, "rev-vdW-DF2": -0.68, "RPBE+D4": -0.62}, {"member": "C as an interstitial", "note": "For C as an interstitial, at the interface: its route along [110] passes a form with an atom on another element's site, and such routes weren't sought systematically. For C as an interstitial, at the interface: its lowest form also has Si of the clean cell over 0.7 Å from any site, as when the guest pushes an atom aside or takes its place, or the other material flexes. For C as an interstitial, at the interface: in RPBE+D4, the point that the search took for its top along [110] lies under its lowest form or another point of that route, so no barrier is given, nor any value that this route might decide. For C as an interstitial, at the interface: in RPBE+D4, the program warns that its dispersion energy at its highest point along [110] may not compare with other structures'.", "r²SCAN+rVV10": -1.57, "rev-vdW-DF2": -1.42, "RPBE+D4": -1.46}, {"member": "N as an interstitial", "r²SCAN+rVV10": -1.93, "rev-vdW-DF2": -1.7, "RPBE+D4": -1.94}, {"member": "O as an interstitial", "note": "For O as an interstitial, at the interface: in RPBE+D4, the program warns that its dispersion energy at its highest point along the normal to [110] may not compare with other structures'.", "r²SCAN+rVV10": -2.79, "rev-vdW-DF2": -2.56, "RPBE+D4": -2.86}, {"member": "the Si interstitial", "note": "For the Si interstitial, at the interface: in RPBE+D4, the program warns that its dispersion energy at its lowest form may not compare with other structures'. For the Si interstitial, at the interface: in RPBE+D4, the program warns that its dispersion energy at its highest point along the normal to [110] may not compare with other structures'.", "r²SCAN+rVV10": -1.61, "rev-vdW-DF2": -1.66, "RPBE+D4": -1.92}, {"member": "the Ti interstitial", "note": "At the interface its lowest form is Si on Ti, Ti on Si and what that has displaced, which in r²SCAN+rVV10 is 0.00 eV under the lowest listed one with no antisite. For the Ti interstitial, at the interface: its lowest form has an atom on another element's site, and might come apart. For the Ti interstitial, at the interface: in RPBE+D4, the program warns that its dispersion energy at its highest point along the normal to [110] may not compare with other structures'. For the Ti interstitial, in the perfect crystal: its route in any direction passes a form with an atom on another element's site, and such routes weren't sought systematically.", "r²SCAN+rVV10": -3.43, "rev-vdW-DF2": -3.26, "RPBE+D4": -3.65}], "agreement": {"margin": 0.05, "all methods": {"on_each_member's_sign": {"agree": 6, "disagree": 0}, "on_each_pair's_order": {"agree": 13, "disagree": 0, "too_close_to_tell": 2}}, "rev-vdW-DF2 against r²SCAN+rVV10": {"on_each_member's_sign": {"agree": 6, "disagree": 0}, "on_each_pair's_order": {"agree": 13, "disagree": 0, "too_close_to_tell": 2}, "mean_difference": 0.133, "mean_absolute_difference_as_percent_of_the_mean_size": 7.5, "mean_absolute_difference_in_changes_between_members_as_percent_of_their_mean_size": 10.9}, "RPBE+D4 against r²SCAN+rVV10": {"on_each_member's_sign": {"agree": 6, "disagree": 0}, "on_each_pair's_order": {"agree": 13, "disagree": 0, "too_close_to_tell": 2}, "mean_difference": -0.0617, "mean_absolute_difference_as_percent_of_the_mean_size": 7.0, "mean_absolute_difference_in_changes_between_members_as_percent_of_their_mean_size": 18.7}}}, {"quantity": "migration barrier in the easiest direction less the perfect crystal's, in eV", "methods_and_checks": ["r²SCAN+rVV10 forms and saddles in the DFT code, from a learned potential's search, with the other methods as single points on those structures, scaled to their own lattices. They're at 0 K, with one defect in a small periodic cell. Each migration barrier counts from the lowest state in its own cell, so an interface that binds the mover can have a higher one than the crystal and still carry more. A migration barrier leaves out the cost of forming the defect. Antisites weren't sought beside a guest, while one of the host's own defects stands for any small group that was found with that atom less or more. Guests weren't tried inside the liner or cap. This sort missed its lab check, of activation energies along wires' interfaces. Differences between liners or caps were off by 0.39 eV, or 128% of their measured size. Real liners and caps are often amorphous, and ours are crystals. The clean interface already has Si on a site of the crystal's Ti (2.0 Å from the plane). Sites here are named by their atoms in the clean cell. So a guest or vacancy in such an atom's place is really on the other sublattice, and its binding includes that antisite's removal, while the other element in its place restores the crystal's order."], "members": [{"member": "H as an interstitial", "r²SCAN+rVV10": 0.42, "rev-vdW-DF2": 0.35, "RPBE+D4": 0.38}, {"member": "C as an interstitial", "note": "For C as an interstitial, at the interface: its route along [110] passes a form with an atom on another element's site, and such routes weren't sought systematically. For C as an interstitial, at the interface: its lowest form also has Si of the clean cell over 0.7 Å from any site, as when the guest pushes an atom aside or takes its place, or the other material flexes. For C as an interstitial, at the interface: in RPBE+D4, the point that the search took for its top along [110] lies under its lowest form or another point of that route, so no barrier is given, nor any value that this route might decide. For C as an interstitial, at the interface: in RPBE+D4, the program warns that its dispersion energy at its highest point along [110] may not compare with other structures'.", "r²SCAN+rVV10": 0.78, "rev-vdW-DF2": 0.7}, {"member": "N as an interstitial", "r²SCAN+rVV10": 0.81, "rev-vdW-DF2": 0.81, "RPBE+D4": 0.71}, {"member": "O as an interstitial", "note": "For O as an interstitial, at the interface: in RPBE+D4, the program warns that its dispersion energy at its highest point along the normal to [110] may not compare with other structures'.", "r²SCAN+rVV10": 1.05, "rev-vdW-DF2": 0.99, "RPBE+D4": 1.0}, {"member": "the Si interstitial", "note": "For the Si interstitial, at the interface: in RPBE+D4, the program warns that its dispersion energy at its lowest form may not compare with other structures'. For the Si interstitial, at the interface: in RPBE+D4, the program warns that its dispersion energy at its highest point along the normal to [110] may not compare with other structures'.", "r²SCAN+rVV10": 1.22, "rev-vdW-DF2": 1.12, "RPBE+D4": 1.28}, {"member": "the Ti interstitial", "note": "At the interface its lowest form is Si on Ti, Ti on Si and what that has displaced, which in r²SCAN+rVV10 is 0.00 eV under the lowest listed one with no antisite. For the Ti interstitial, at the interface: its lowest form has an atom on another element's site, and might come apart. For the Ti interstitial, at the interface: in RPBE+D4, the program warns that its dispersion energy at its highest point along the normal to [110] may not compare with other structures'. For the Ti interstitial, in the perfect crystal: its route in any direction passes a form with an atom on another element's site, and such routes weren't sought systematically.", "r²SCAN+rVV10": 1.42, "rev-vdW-DF2": 1.35, "RPBE+D4": 1.41}], "agreement": {"margin": 0.05, "all methods": {"on_each_member's_sign": {"agree": 6, "disagree": 0}, "on_each_pair's_order": {"agree": 14, "disagree": 0, "too_close_to_tell": 1}}, "rev-vdW-DF2 against r²SCAN+rVV10": {"on_each_member's_sign": {"agree": 6, "disagree": 0}, "on_each_pair's_order": {"agree": 14, "disagree": 0, "too_close_to_tell": 1}, "mean_difference": -0.0633, "mean_absolute_difference_as_percent_of_the_mean_size": 6.7, "mean_absolute_difference_in_changes_between_members_as_percent_of_their_mean_size": 8.5}, "RPBE+D4 against r²SCAN+rVV10": {"on_each_member's_sign": {"agree": 5, "disagree": 0}, "on_each_pair's_order": {"agree": 10, "disagree": 0}, "mean_difference": -0.028, "mean_absolute_difference_as_percent_of_the_mean_size": 5.3, "mean_absolute_difference_in_changes_between_members_as_percent_of_their_mean_size": 14.9}}}, {"quantity": "activation energy of that mover's dilute flux in the easiest direction less the perfect crystal's, in eV (with the segregation energy counted)", "methods_and_checks": [{"for": ["H as an interstitial", "C as an interstitial", "N as an interstitial", "O as an interstitial", "the Si interstitial"], "about": "r²SCAN+rVV10 forms and saddles in the DFT code, from a learned potential's search, with the other methods as single points on those structures, scaled to their own lattices. They're at 0 K, with one defect in a small periodic cell. Each migration barrier counts from the lowest state in its own cell, so an interface that binds the mover can have a higher one than the crystal and still carry more. A migration barrier leaves out the cost of forming the defect. Antisites weren't sought beside a guest, while one of the host's own defects stands for any small group that was found with that atom less or more. Guests weren't tried inside the liner or cap. This sort missed its lab check, of activation energies along wires' interfaces. Differences between liners or caps were off by 0.39 eV, or 128% of their measured size. Real liners and caps are often amorphous, and ours are crystals. The clean interface already has Si on a site of the crystal's Ti (2.0 Å from the plane). Sites here are named by their atoms in the clean cell. So a guest or vacancy in such an atom's place is really on the other sublattice, and its binding includes that antisite's removal, while the other element in its place restores the crystal's order."}, {"for": ["the Ti interstitial"], "about": "r²SCAN+rVV10 forms and saddles in the DFT code, from a learned potential's search, with the other methods as single points on those structures, scaled to their own lattices. They're at 0 K, with one defect in a small periodic cell. Each migration barrier counts from the lowest state in its own cell, so an interface that binds the mover can have a higher one than the crystal and still carry more. A migration barrier leaves out the cost of forming the defect. Antisites weren't sought beside a guest, while one of the host's own defects stands for any small group that was found with that atom less or more. Guests weren't tried inside the liner or cap. This sort missed its lab check, of activation energies along wires' interfaces. Differences between liners or caps were off by 0.39 eV, or 128% of their measured size. Real liners and caps are often amorphous, and ours are crystals. The perfect crystal's energy, from which a segregation energy counts, is corrected to a cell of 384 sites, by r²SCAN's change there, in every method. The clean interface already has Si on a site of the crystal's Ti (2.0 Å from the plane). Sites here are named by their atoms in the clean cell. So a guest or vacancy in such an atom's place is really on the other sublattice, and its binding includes that antisite's removal, while the other element in its place restores the crystal's order."}], "members": [{"member": "H as an interstitial", "r²SCAN+rVV10": -0.33, "rev-vdW-DF2": -0.33, "RPBE+D4": -0.24}, {"member": "C as an interstitial", "note": "For C as an interstitial, at the interface: its route along [110] passes a form with an atom on another element's site, and such routes weren't sought systematically. For C as an interstitial, at the interface: its lowest form also has Si of the clean cell over 0.7 Å from any site, as when the guest pushes an atom aside or takes its place, or the other material flexes. For C as an interstitial, at the interface: in RPBE+D4, the point that the search took for its top along [110] lies under its lowest form or another point of that route, so no barrier is given, nor any value that this route might decide. For C as an interstitial, at the interface: in RPBE+D4, the program warns that its dispersion energy at its highest point along [110] may not compare with other structures'.", "r²SCAN+rVV10": -0.79, "rev-vdW-DF2": -0.72}, {"member": "N as an interstitial", "r²SCAN+rVV10": -1.12, "rev-vdW-DF2": -0.89, "RPBE+D4": -1.23}, {"member": "O as an interstitial", "note": "For O as an interstitial, at the interface: in RPBE+D4, the program warns that its dispersion energy at its highest point along the normal to [110] may not compare with other structures'.", "r²SCAN+rVV10": -1.74, "rev-vdW-DF2": -1.57, "RPBE+D4": -1.87}, {"member": "the Si interstitial", "note": "For the Si interstitial, at the interface: in RPBE+D4, the program warns that its dispersion energy at its lowest form may not compare with other structures'. For the Si interstitial, at the interface: in RPBE+D4, the program warns that its dispersion energy at its highest point along the normal to [110] may not compare with other structures'.", "r²SCAN+rVV10": -0.39, "rev-vdW-DF2": -0.54, "RPBE+D4": -0.64}, {"member": "the Ti interstitial", "note": "At the interface its lowest form is Si on Ti, Ti on Si and what that has displaced, which in r²SCAN+rVV10 is 0.00 eV under the lowest listed one with no antisite. For the Ti interstitial, at the interface: its lowest form has an atom on another element's site, and might come apart. For the Ti interstitial, at the interface: in RPBE+D4, the program warns that its dispersion energy at its highest point along the normal to [110] may not compare with other structures'. For the Ti interstitial, in the perfect crystal: its route in any direction passes a form with an atom on another element's site, and such routes weren't sought systematically.", "r²SCAN+rVV10": -2.0, "rev-vdW-DF2": -1.91, "RPBE+D4": -2.25}], "agreement": {"margin": 0.05, "all methods": {"on_each_member's_sign": {"agree": 6, "disagree": 0}, "on_each_pair's_order": {"agree": 15, "disagree": 0}}, "rev-vdW-DF2 against r²SCAN+rVV10": {"on_each_member's_sign": {"agree": 6, "disagree": 0}, "on_each_pair's_order": {"agree": 15, "disagree": 0}, "mean_difference": 0.0683, "mean_absolute_difference_as_percent_of_the_mean_size": 11.1, "mean_absolute_difference_in_changes_between_members_as_percent_of_their_mean_size": 19.1}, "RPBE+D4 against r²SCAN+rVV10": {"on_each_member's_sign": {"agree": 5, "disagree": 0}, "on_each_pair's_order": {"agree": 10, "disagree": 0}, "mean_difference": -0.13, "mean_absolute_difference_as_percent_of_the_mean_size": 14.9, "mean_absolute_difference_in_changes_between_members_as_percent_of_their_mean_size": 17.5}}}]}